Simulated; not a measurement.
{"series": "Diffusion of F as an interstitial along interfaces of Al3Sc (L12)", "what_changes": "the liner or cap", "about": "These values are gathered from the members' own records, and the series may have further members that aren't given here. A pair of members is compared in the methods that have both. The methods disagree on it if two put it in opposite orders, each by more than any stated margin, and it's otherwise too close to tell if one is within that margin. Signs are counted likewise. A percentage is null where the mean size is within the margin. Agreement between methods doesn't show that they're right.", "quantities": [{"quantity": "migration barrier in the easiest direction, in eV", "methods_and_checks": ["r²SCAN forms and saddles in the DFT code, from a learned potential's search, with the other methods as single points on those structures, scaled to their own lattices. They're at 0 K, with one defect in a small periodic cell. Each migration barrier counts from the lowest state in its own cell, so an interface that binds the mover can have a higher one than the crystal and still carry more. A migration barrier leaves out the cost of forming the defect. Antisites weren't sought beside a guest, while one of the host's own defects stands for any small group that was found with that atom less or more. Guests weren't tried inside the liner or cap. This sort missed its lab check, of activation energies along wires' interfaces. Differences between liners or caps were off by 0.39 eV, or 128% of their measured size. Real liners and caps are often amorphous, and ours are crystals."], "members": [{"member": "coincidence interface of Al3Sc(111) with O-terminated α-quartz SiO2(0001)", "r²SCAN": 2.09, "PBEsol": 1.83, "RPBE": 1.96}, {"member": "coincidence interface of Al3Sc(111) with Ta-terminated WC-type TaN(0001)", "r²SCAN": 0.56, "PBEsol": 0.49, "RPBE": 0.48}, {"member": "coincidence interface of Al3Sc(111) with Ti-terminated TiN(111)", "r²SCAN": 0.91, "PBEsol": 0.66, "RPBE": 0.58}], "agreement": {"margin": 0.05, "all methods": {"on_each_member's_sign": {"agree": 3, "disagree": 0}, "on_each_pair's_order": {"agree": 3, "disagree": 0}}, "PBEsol against r²SCAN": {"on_each_member's_sign": {"agree": 3, "disagree": 0}, "on_each_pair's_order": {"agree": 3, "disagree": 0}, "mean_difference": -0.193, "mean_absolute_difference_as_percent_of_the_mean_size": 16.3, "mean_absolute_difference_in_changes_between_members_as_percent_of_their_mean_size": 12.4}, "RPBE against r²SCAN": {"on_each_member's_sign": {"agree": 3, "disagree": 0}, "on_each_pair's_order": {"agree": 3, "disagree": 0}, "mean_difference": -0.18, "mean_absolute_difference_as_percent_of_the_mean_size": 15.2, "mean_absolute_difference_in_changes_between_members_as_percent_of_their_mean_size": 16.3}}}, {"quantity": "segregation energy of the lowest state, in eV (negative where it's bound)", "methods_and_checks": ["r²SCAN forms and saddles in the DFT code, from a learned potential's search, with the other methods as single points on those structures, scaled to their own lattices. They're at 0 K, with one defect in a small periodic cell. Each migration barrier counts from the lowest state in its own cell, so an interface that binds the mover can have a higher one than the crystal and still carry more. A migration barrier leaves out the cost of forming the defect. Antisites weren't sought beside a guest, while one of the host's own defects stands for any small group that was found with that atom less or more. Guests weren't tried inside the liner or cap. This sort missed its lab check, of activation energies along wires' interfaces. Differences between liners or caps were off by 0.39 eV, or 128% of their measured size. Real liners and caps are often amorphous, and ours are crystals."], "members": [{"member": "coincidence interface of Al3Sc(111) with O-terminated α-quartz SiO2(0001)", "r²SCAN": -3.62, "PBEsol": -3.28, "RPBE": -3.31}, {"member": "coincidence interface of Al3Sc(111) with Ta-terminated WC-type TaN(0001)", "r²SCAN": -0.28, "PBEsol": -0.23, "RPBE": -0.24}, {"member": "coincidence interface of Al3Sc(111) with Ti-terminated TiN(111)", "r²SCAN": -0.72, "PBEsol": -0.54, "RPBE": -0.43}], "agreement": {"margin": 0.05, "all methods": {"on_each_member's_sign": {"agree": 3, "disagree": 0}, "on_each_pair's_order": {"agree": 3, "disagree": 0}}, "PBEsol against r²SCAN": {"on_each_member's_sign": {"agree": 3, "disagree": 0}, "on_each_pair's_order": {"agree": 3, "disagree": 0}, "mean_difference": 0.19, "mean_absolute_difference_as_percent_of_the_mean_size": 12.3, "mean_absolute_difference_in_changes_between_members_as_percent_of_their_mean_size": 8.7}, "RPBE against r²SCAN": {"on_each_member's_sign": {"agree": 3, "disagree": 0}, "on_each_pair's_order": {"agree": 3, "disagree": 0}, "mean_difference": 0.213, "mean_absolute_difference_as_percent_of_the_mean_size": 13.9, "mean_absolute_difference_in_changes_between_members_as_percent_of_their_mean_size": 8.1}}}, {"quantity": "migration barrier in the easiest direction less the perfect crystal's, in eV", "methods_and_checks": ["r²SCAN forms and saddles in the DFT code, from a learned potential's search, with the other methods as single points on those structures, scaled to their own lattices. They're at 0 K, with one defect in a small periodic cell. Each migration barrier counts from the lowest state in its own cell, so an interface that binds the mover can have a higher one than the crystal and still carry more. A migration barrier leaves out the cost of forming the defect. Antisites weren't sought beside a guest, while one of the host's own defects stands for any small group that was found with that atom less or more. Guests weren't tried inside the liner or cap. This sort missed its lab check, of activation energies along wires' interfaces. Differences between liners or caps were off by 0.39 eV, or 128% of their measured size. Real liners and caps are often amorphous, and ours are crystals."], "members": [{"member": "coincidence interface of Al3Sc(111) with O-terminated α-quartz SiO2(0001)", "r²SCAN": 1.5, "PBEsol": 1.32, "RPBE": 1.47}, {"member": "coincidence interface of Al3Sc(111) with Ta-terminated WC-type TaN(0001)", "r²SCAN": -0.03, "PBEsol": -0.01, "RPBE": -0.01}, {"member": "coincidence interface of Al3Sc(111) with Ti-terminated TiN(111)", "r²SCAN": 0.32, "PBEsol": 0.16, "RPBE": 0.09}], "agreement": {"margin": 0.05, "all methods": {"on_each_member's_sign": {"agree": 2, "disagree": 0, "too_close_to_tell": 1}, "on_each_pair's_order": {"agree": 3, "disagree": 0}}, "PBEsol against r²SCAN": {"on_each_member's_sign": {"agree": 2, "disagree": 0, "too_close_to_tell": 1}, "on_each_pair's_order": {"agree": 3, "disagree": 0}, "mean_difference": -0.107, "mean_absolute_difference_as_percent_of_the_mean_size": 19.5, "mean_absolute_difference_in_changes_between_members_as_percent_of_their_mean_size": 13.1}, "RPBE against r²SCAN": {"on_each_member's_sign": {"agree": 2, "disagree": 0, "too_close_to_tell": 1}, "on_each_pair's_order": {"agree": 3, "disagree": 0}, "mean_difference": -0.08, "mean_absolute_difference_as_percent_of_the_mean_size": 15.1, "mean_absolute_difference_in_changes_between_members_as_percent_of_their_mean_size": 16.3}}}, {"quantity": "activation energy of that mover's dilute flux in the easiest direction less the perfect crystal's, in eV (with the segregation energy counted)", "methods_and_checks": ["r²SCAN forms and saddles in the DFT code, from a learned potential's search, with the other methods as single points on those structures, scaled to their own lattices. They're at 0 K, with one defect in a small periodic cell. Each migration barrier counts from the lowest state in its own cell, so an interface that binds the mover can have a higher one than the crystal and still carry more. A migration barrier leaves out the cost of forming the defect. Antisites weren't sought beside a guest, while one of the host's own defects stands for any small group that was found with that atom less or more. Guests weren't tried inside the liner or cap. This sort missed its lab check, of activation energies along wires' interfaces. Differences between liners or caps were off by 0.39 eV, or 128% of their measured size. Real liners and caps are often amorphous, and ours are crystals."], "members": [{"member": "coincidence interface of Al3Sc(111) with O-terminated α-quartz SiO2(0001)", "r²SCAN": -2.12, "PBEsol": -1.95, "RPBE": -1.84}, {"member": "coincidence interface of Al3Sc(111) with Ta-terminated WC-type TaN(0001)", "r²SCAN": -0.31, "PBEsol": -0.24, "RPBE": -0.25}, {"member": "coincidence interface of Al3Sc(111) with Ti-terminated TiN(111)", "r²SCAN": -0.41, "PBEsol": -0.38, "RPBE": -0.34}], "agreement": {"margin": 0.05, "all methods": {"on_each_member's_sign": {"agree": 3, "disagree": 0}, "on_each_pair's_order": {"agree": 3, "disagree": 0}}, "PBEsol against r²SCAN": {"on_each_member's_sign": {"agree": 3, "disagree": 0}, "on_each_pair's_order": {"agree": 3, "disagree": 0}, "mean_difference": 0.09, "mean_absolute_difference_as_percent_of_the_mean_size": 9.5, "mean_absolute_difference_in_changes_between_members_as_percent_of_their_mean_size": 7.7}, "RPBE against r²SCAN": {"on_each_member's_sign": {"agree": 3, "disagree": 0}, "on_each_pair's_order": {"agree": 3, "disagree": 0}, "mean_difference": 0.137, "mean_absolute_difference_as_percent_of_the_mean_size": 14.4, "mean_absolute_difference_in_changes_between_members_as_percent_of_their_mean_size": 12.2}}}]}